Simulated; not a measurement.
{"subject": "Diffusion of H as an interstitial along the Σ5 (310)[001] symmetric tilt boundary of TiN (rock salt)", "series": ["Interstitials diffusing along the Σ5 (310)[001] symmetric tilt boundary of TiN (rock salt), in which the moving element changes", "Diffusion of H as an interstitial along grain boundaries of TiN (rock salt), in which the boundary changes"], "method": "Plane-wave PAW r²SCAN, at a cutoff of 510 eV, with no spin–orbit coupling, zero-point energy, tunnelling or entropy. The periodic cell has 152 sites and one defect, 7.9 Å from its images. Its size is fixed, as are the atoms at its second boundary, 13.4 Å away. The perfect crystal's cell has 128 sites, and meshes that are about as dense. A learned potential proposed the defect's forms and the hops between them, some of several atoms at once, within about 4.5 Å of the boundary. An optimiser of ours then relaxed on r²SCAN's forces the forms that might be lowest, and the forms and saddles of the lowest routes, aiming at 0.03 eV/Å, on 6 k-points and with a Gaussian smearing of 0.25 eV. Those runs had no spin. Hops in which atoms pass from site to site in a ring round the cell were left out. Each relaxed hop was traced from end to end, in steps that move no atom by more than about 0.7 Å, so a short one may have no points but its ends and its top. No frequencies were calculated. Each energy is a single point on 36 k-points, with a search for lower electronic states, extrapolated from a smearing of 0.15 eV. There the program solves a few k-points and interpolates to the rest, and the search's trials take a coarser mesh. The other methods are such single points on r²SCAN's deciding structures, on 36 k-points, scaled to their own volume of TiN: PBEsol (480 eV, lengths × 0.9931) and RPBE (480 eV, lengths × 1.01). Lengths, charges and moments are r²SCAN's. A route is a chain of hops that carries H on without end, at least partly along the named direction, and its migration barrier is its highest point over that defect's lowest form. Each migration barrier counts from the lowest state in its own cell, so where the boundary binds the mover it can have a higher one than the crystal and still carry more.", "known_errors": "In random cases without a gap, a second search, twice as hard and on another potential, changed the easiest direction's value by 0.03 eV on average (2% of the mean value), and by over 0.1 eV in 4 of 32, and the other direction's by 0.02 eV on average (1% of the mean value), and by over 0.1 eV in 3 of 32. In tests, mostly of metals' grain boundaries, a new search in a cell of about twice the area changed the easiest direction's value by 0.15 eV on average (8% of the mean value), and by over 0.1 eV in 7 of 12, and the other direction's by 0.13 eV on average (6% of the mean value), and by over 0.1 eV in 3 of 11. One ordered boundary or interface at 0 K isn't a real one, which is more disordered and has many routes.", "lab_check": "Too few measurements could be compared to pass or fail our migration barriers in conducting compounds. The mean error of r²SCAN was 1.56 eV for 3 loosely measured activation energies of guests in films of TiN (205% of their size, with all of ours too high). Such measurements disagree widely, and a film may have open gaps between its grains.", "clean_boundary": {"method": "r²SCAN", "crystal": "rock salt", "sigma": 5, "disorientation_deg": 36.87, "energy_J_m2": 1.994, "excess_volume_A": 0.64, "work_of_separation_J_m2": 2.0, "roomiest_hole_radius_A": 2.1, "roomiest_hole_radius_in_the_bulk_A": 1.83, "repeat_in_coincidence_cells": 1, "found_by": "A search of 609 trials on interatomic potentials, ranked by the learned PET-MAD, varied the grains' slide, the boundary's number of atoms and its repeat, at the crystal's composition. r²SCAN relaxed the lowest candidates, and this is the lowest of those that ended soundly, or the simplest that ties with it. Another form lies within 3% of its energy."}, "in_the_perfect_crystal": [{"defect": "H as an interstitial", "searched": {"PET-MAD": {"starts": 22, "forms": 2, "paths": 23}, "r²SCAN": {"forms": 2, "paths": 3}}, "forms": [{"form": "A", "H": {"neighbours_A": {"Ti": [1.79, 1.79, 1.79, 1.8], "N": [1.95, 1.96, 1.96, 1.96]}, "next_atom_beyond_those_A": 3.5, "Voronoi_volume_A3": 5.6, "Bader_charge_e": -0.38}, "over_the_lowest_form_eV": {"r²SCAN": 0.0}}, {"form": "B", "H": {"neighbours_A": {"N": [1.04]}, "next_atom_beyond_those_A": 1.92, "Voronoi_volume_A3": 6.2, "Bader_charge_e": 0.19}, "over_the_lowest_form_eV": {"r²SCAN": 0.12}}], "main_hops": [{"hop": 1, "between_forms": ["B", "B"], "atoms_that_move_A": [["H", 1.15]], "H_at_the_top": {"neighbours_A": {"N": [1.03]}, "next_atom_beyond_those_A": 1.82, "Voronoi_volume_A3": 6.4, "Bader_charge_e": 0.21}, "top_over_its_two_ends_eV": {"r²SCAN": [0.17, 0.17]}, "top_over_the_lowest_form_eV": {"r²SCAN": 0.29}}, {"hop": 2, "between_forms": ["B", "A"], "atoms_that_move_A": [["H", 0.84]], "H_at_the_top": {"neighbours_A": {"N": [1.34]}, "next_atom_beyond_those_A": 1.78, "Voronoi_volume_A3": 5.9, "Bader_charge_e": -0.13}, "top_over_its_two_ends_eV": {"r²SCAN": [0.32, 0.44]}, "top_over_the_lowest_form_eV": {"r²SCAN": 0.44}}], "lowest_route_in_any_direction": {"hops_in_a_repeat": 4, "repeat_A": 3.0, "highest_hop": 2, "migration_barrier_eV": {"r²SCAN": 0.44, "PBEsol": 0.32, "RPBE": 0.37}}}], "at_the_boundary": [{"defect": "H as an interstitial", "searched": {"PET-MAD": {"starts": 77, "forms": 19, "paths": 46}, "r²SCAN": {"forms": 4, "paths": 4, "further_tops_looked_at": 1}}, "forms": [{"form": "A", "H": {"height_A": 0.64, "neighbours_A": {"Ti": [1.73, 1.8, 1.88], "N": [2.1]}, "next_atom_beyond_those_A": 2.37, "Voronoi_volume_A3": 9.2, "Bader_charge_e": -0.57}, "over_the_lowest_form_eV": {"r²SCAN": 0.0}}, {"form": "B", "H": {"height_A": 1.11, "neighbours_A": {"N": [1.03]}, "next_atom_beyond_those_A": 1.95, "Voronoi_volume_A3": 8.9, "Bader_charge_e": 0.41}, "over_the_lowest_form_eV": {"r²SCAN": 0.95}}, {"form": "C", "H": {"height_A": 0.33, "neighbours_A": {"N": [1.04]}, "next_atom_beyond_those_A": 1.77, "Voronoi_volume_A3": 8.6, "Bader_charge_e": 0.41}, "over_the_lowest_form_eV": {"r²SCAN": 0.99}}, {"form": "D", "H": {"height_A": 0.79, "neighbours_A": {"N": [1.05]}, "next_atom_beyond_those_A": 1.95, "Voronoi_volume_A3": 8.5, "Bader_charge_e": 0.34}, "over_the_lowest_form_eV": {"r²SCAN": 1.29}}], "main_hops": [{"hop": 1, "between_forms": ["B", "C"], "atoms_that_move_A": [["H", 0.88]], "H_at_the_top": {"height_A": 0.72, "neighbours_A": {"N": [1.3, 1.32]}, "next_atom_beyond_those_A": 2.05, "Voronoi_volume_A3": 8.3, "Bader_charge_e": 0.44}, "top_over_its_two_ends_eV": {"r²SCAN": [0.35, 0.31]}, "top_over_the_lowest_form_eV": {"r²SCAN": 1.3}}, {"hop": 2, "between_forms": ["A", "B"], "atoms_that_move_A": [["H", 2.21]], "H_at_the_top": {"height_A": 1.04, "neighbours_A": {"N": [1.36]}, "next_atom_beyond_those_A": 1.84, "Voronoi_volume_A3": 8.3, "Bader_charge_e": -0.13}, "top_over_its_two_ends_eV": {"r²SCAN": [1.34, 0.39]}, "top_over_the_lowest_form_eV": {"r²SCAN": 1.34}}, {"hop": 3, "between_forms": ["C", "D"], "atoms_that_move_A": [["H", 2.16]], "H_at_the_top": {"height_A": 0.2, "neighbours_A": {"N": [1.02]}, "next_atom_beyond_those_A": 2.01, "Voronoi_volume_A3": 9.1, "Bader_charge_e": 0.21}, "top_over_its_two_ends_eV": {"r²SCAN": [0.59, 0.29]}, "top_over_the_lowest_form_eV": {"r²SCAN": 1.58}}, {"hop": 4, "between_forms": ["B", "D"], "atoms_that_move_A": [["H", 1.14]], "H_at_the_top": {"height_A": 1.13, "neighbours_A": {"N": [1.34, 1.35]}, "next_atom_beyond_those_A": 1.93, "Voronoi_volume_A3": 8.1, "Bader_charge_e": 0.41}, "top_over_its_two_ends_eV": {"r²SCAN": [0.78, 0.43]}, "top_over_the_lowest_form_eV": {"r²SCAN": 1.72}}], "lowest_route_along_[001]": {"hops_in_a_repeat": 2, "repeat_A": {"[001]": 4.23, "[1-30]": 0.0}, "highest_hop": 2, "migration_barrier_eV": {"r²SCAN": 1.34, "PBEsol": 1.0, "RPBE": 1.18}}, "lowest_route_along_[1-30]": {"hops_in_a_repeat": 6, "repeat_A": {"[001]": 0.0, "[1-30]": 6.69}, "highest_hop": 4, "migration_barrier_eV": {"r²SCAN": 1.72, "PBEsol": 1.25, "RPBE": 1.43}}}], "result": {"in the perfect crystal": {"migration_barrier_eV": {"r²SCAN": 0.44, "PBEsol": 0.32, "RPBE": 0.37}}, "along [001]": {"migration_barrier_eV": {"r²SCAN": 1.34, "PBEsol": 1.0, "RPBE": 1.18}}, "along [1-30]": {"migration_barrier_eV": {"r²SCAN": 1.72, "PBEsol": 1.25, "RPBE": 1.43}}, "segregation_energy_eV_negative_if_bound": {"r²SCAN": -2.56, "PBEsol": -2.33, "RPBE": -2.32}, "easiest_top_over_the_lowest_state_in_the_perfect_crystal_eV": {"r²SCAN": -1.22, "PBEsol": -1.34, "RPBE": -1.14}, "easiest_direction_less_the_perfect_crystal_eV": {"r²SCAN": 0.91, "PBEsol": 0.67, "RPBE": 0.81}, "agreement": "The methods agree on the sign. In r²SCAN, PBEsol and RPBE the migration barrier is higher along the boundary. They span 0.24 eV, or 26% of the largest.", "with_the_segregation_energy_counted": {"about": "That difference plus the segregation energy is the change in the activation energy of the flux that this defect carries, while it's dilute and in equilibrium with the perfect crystal. A strongly bound one soon fills its sites, and then gains less. Another defect may carry more.", "easiest_direction_less_the_perfect_crystal_eV": {"r²SCAN": -1.66, "PBEsol": -1.66, "RPBE": -1.51}, "agreement": "The methods agree on the sign. In r²SCAN, PBEsol and RPBE that flux has a lower activation energy along the boundary. They span 0.15 eV, or 9% of the largest."}, "log10_rates": {"about": "The common logarithm of (kT/h) exp(−E/kT), per second, with that migration barrier as E. The prefactor is assumed, and entropies and correlation are left out, so it may be off by a few powers of ten. It's for a defect that is already there.", "at_100_C": {"easiest direction": {"r²SCAN": -5.2, "PBEsol": -0.6, "RPBE": -3.0, "spread": 4.6}, "perfect crystal": {"r²SCAN": 6.9, "PBEsol": 8.6, "RPBE": 7.9, "spread": 1.7}}, "at_400_C": {"easiest direction": {"r²SCAN": 3.1, "PBEsol": 5.7, "RPBE": 4.3, "spread": 2.6}, "perfect crystal": {"r²SCAN": 9.9, "PBEsol": 10.8, "RPBE": 10.4, "spread": 0.9}}}}, "structures": {"of": "H as an interstitial, at the boundary, relaxed in r²SCAN", "cell_A": [[4.2322, 6.6917, 0.0], [-4.2322, 6.6917, 0.0], [0.0, 0.0, 26.7021]], "boundary_at_z_A": 13.35, "symbols": "N Ti Ti N N Ti Ti N N Ti Ti N N Ti Ti N N Ti Ti N N Ti N Ti Ti N N Ti Ti N N Ti N Ti Ti N N Ti Ti N N Ti N Ti Ti N N Ti Ti N N Ti Ti N N Ti Ti N N Ti N Ti Ti N N Ti Ti N N Ti N Ti Ti N N Ti Ti N N Ti N Ti Ti N N Ti Ti N N Ti N Ti Ti N N Ti Ti N N Ti N Ti Ti N N Ti Ti N N Ti N Ti Ti N N Ti Ti N N Ti Ti N N Ti Ti N N Ti N Ti Ti N N Ti Ti N N Ti N Ti Ti N N Ti Ti N N Ti N Ti Ti N H", "lowest_form_A": [[2.12, 6.31, 0.65], [0.0, 6.26, 0.69], [2.12, 4.11, 1.06], [0.0, 4.24, 1.18], [0.0, 0.9, 25.52], [2.12, 0.76, 25.64], [0.0, 2.92, 26.01], [2.12, 2.97, 26.06], [2.12, 13.0, 0.65], [0.0, 12.96, 0.69], [2.12, 10.8, 1.06], [0.0, 10.93, 1.18], [0.0, 7.59, 25.52], [2.12, 7.46, 25.64], [0.0, 9.61, 26.01], [2.12, 9.66, 26.06], [2.12, 2.34, 2.11], [-0.0, 2.38, 2.15], [2.12, 0.34, 2.57], [0.0, 0.32, 2.58], [2.12, 5.0, 3.28], [0.0, 5.0, 3.28], [0.0, 3.0, 4.02], [2.12, 3.02, 4.05], [0.0, 0.94, 4.63], [2.12, 0.97, 4.65], [0.0, 5.66, 5.32], [2.12, 5.68, 5.35], [0.0, 3.65, 5.98], [2.12, 3.66, 6.02], [0.0, 1.65, 6.66], [2.12, 1.64, 6.67], [2.12, 6.32, 7.31], [0.0, 6.34, 7.35], [2.11, 4.3, 7.99], [0.0, 4.33, 8.02], [2.12, 2.32, 8.69], [0.0, 2.35, 8.69], [2.11, 0.27, 9.29], [0.0, 0.28, 9.28], [2.12, 4.99, 10.06], [-0.0, 4.99, 10.07], [-0.0, 3.0, 10.71], [2.13, 2.97, 10.76], [0.0, 0.92, 11.18], [2.11, 0.94, 11.22], [-0.0, 5.76, 12.2], [2.1, 5.9, 12.3], [-0.0, 3.6, 12.67], [2.11, 3.66, 12.71], [2.11, 0.41, 13.99], [-0.0, 0.5, 14.03], [2.13, 2.6, 14.48], [-0.0, 2.52, 14.65], [2.11, 4.39, 15.47], [-0.0, 4.36, 15.54], [2.12, 6.39, 15.93], [-0.0, 6.41, 15.94], [2.12, 1.72, 16.65], [-0.0, 1.71, 16.66], [-0.0, 3.71, 17.39], [2.12, 3.7, 17.42], [-0.0, 5.77, 18.0], [2.12, 5.74, 18.02], [-0.0, 1.05, 18.69], [2.12, 1.02, 18.71], [-0.0, 3.05, 19.35], [2.12, 3.03, 19.39], [-0.0, 5.05, 20.04], [2.12, 5.04, 20.04], [2.12, 0.37, 20.68], [-0.0, 0.35, 20.72], [2.12, 2.38, 21.35], [0.0, 2.35, 21.38], [2.12, 4.36, 22.05], [0.0, 4.32, 22.07], [2.12, 6.4, 22.65], [0.0, 6.38, 22.68], [2.12, 1.68, 23.42], [0.0, 1.68, 23.41], [0.0, 3.68, 24.12], [2.12, 3.7, 24.13], [0.0, 5.74, 24.55], [2.12, 5.71, 24.59], [2.12, 9.04, 2.11], [-0.0, 9.07, 2.15], [2.12, 7.03, 2.57], [0.0, 7.01, 2.58], [2.12, 11.69, 3.28], [0.0, 11.7, 3.28], [0.0, 9.69, 4.02], [2.12, 9.71, 4.05], [0.0, 7.63, 4.63], [2.12, 7.66, 4.65], [0.0, 12.34, 5.31], [2.12, 12.37, 5.35], [0.0, 10.34, 5.99], [2.12, 10.36, 6.02], [0.0, 8.34, 6.67], [2.12, 8.34, 6.67], [2.12, 13.01, 7.31], [0.0, 13.02, 7.34], [2.12, 11.0, 7.99], [0.0, 11.02, 8.02], [2.12, 9.01, 8.69], [0.0, 9.04, 8.7], [2.12, 6.96, 9.29], [0.0, 6.98, 9.32], [2.12, 11.68, 10.06], [0.0, 11.67, 10.06], [-0.0, 9.67, 10.76], [2.1, 9.66, 10.76], [0.0, 7.61, 11.2], [2.12, 7.63, 11.22], [0.0, 12.43, 12.2], [2.13, 12.6, 12.3], [0.0, 10.38, 12.66], [2.12, 10.35, 12.71], [2.12, 7.1, 13.99], [0.0, 7.16, 14.03], [2.1, 9.3, 14.48], [-0.0, 9.18, 14.55], [2.12, 11.08, 15.47], [-0.0, 11.05, 15.52], [2.11, 13.08, 15.93], [-0.0, 13.09, 15.97], [2.11, 8.41, 16.65], [-0.0, 8.4, 16.65], [-0.0, 10.4, 17.38], [2.11, 10.39, 17.42], [0.0, 12.46, 18.0], [2.12, 12.43, 18.02], [-0.0, 7.74, 18.68], [2.11, 7.71, 18.71], [-0.0, 9.74, 19.35], [2.12, 9.72, 19.39], [-0.0, 11.74, 20.04], [2.12, 11.74, 20.04], [2.12, 7.06, 20.68], [0.0, 7.04, 20.72], [2.12, 9.07, 21.35], [0.0, 9.04, 21.38], [2.12, 11.05, 22.05], [-0.0, 11.02, 22.07], [2.12, 13.09, 22.65], [0.0, 13.07, 22.68], [2.12, 8.37, 23.42], [0.0, 8.38, 23.41], [0.0, 10.38, 24.12], [2.12, 10.39, 24.13], [0.0, 12.43, 24.55], [2.12, 12.4, 24.59], [0.0, 1.72, 12.71]], "top_of_the_easiest_route_A": [[2.12, 6.31, 0.65], [0.0, 6.26, 0.69], [2.12, 4.11, 1.06], [0.0, 4.24, 1.18], [0.0, 0.9, 25.52], [2.12, 0.76, 25.64], [0.0, 2.92, 26.01], [2.12, 2.97, 26.06], [2.12, 13.0, 0.65], [0.0, 12.96, 0.69], [2.12, 10.8, 1.06], [0.0, 10.93, 1.18], [0.0, 7.59, 25.52], [2.12, 7.46, 25.64], [0.0, 9.61, 26.01], [2.12, 9.66, 26.06], [2.12, 2.35, 2.11], [0.0, 2.38, 2.15], [2.12, 0.34, 2.58], [0.0, 0.32, 2.58], [2.12, 5.01, 3.29], [0.0, 5.01, 3.3], [0.0, 3.01, 4.02], [2.12, 3.03, 4.06], [0.01, 0.95, 4.64], [2.12, 0.98, 4.66], [0.01, 5.67, 5.33], [2.12, 5.69, 5.36], [0.01, 3.66, 5.99], [2.12, 3.68, 6.03], [0.01, 1.66, 6.68], [2.13, 1.66, 6.68], [2.12, 6.34, 7.34], [0.01, 6.35, 7.36], [2.12, 4.33, 8.0], [0.01, 4.34, 8.03], [2.13, 2.33, 8.7], [0.01, 2.36, 8.71], [2.12, 0.27, 9.29], [0.02, 0.3, 9.3], [2.12, 5.01, 10.1], [0.02, 5.0, 10.09], [0.01, 2.99, 10.73], [2.14, 2.98, 10.76], [0.09, 0.92, 11.21], [2.14, 0.95, 11.24], [-0.0, 5.75, 12.21], [2.07, 5.77, 12.28], [-0.05, 3.58, 12.67], [2.11, 3.67, 12.71], [2.1, 0.4, 13.99], [-0.06, 0.5, 13.97], [2.12, 2.58, 14.44], [-0.01, 2.49, 14.57], [2.11, 4.36, 15.46], [-0.01, 4.34, 15.52], [2.12, 6.36, 15.93], [-0.01, 6.39, 15.93], [2.11, 1.7, 16.63], [-0.0, 1.69, 16.62], [-0.01, 3.7, 17.38], [2.11, 3.68, 17.41], [-0.0, 5.75, 17.99], [2.11, 5.72, 18.0], [-0.01, 1.03, 18.67], [2.11, 1.0, 18.7], [-0.01, 3.04, 19.34], [2.11, 3.02, 19.38], [-0.01, 5.03, 20.03], [2.11, 5.04, 20.02], [2.11, 0.36, 20.67], [-0.0, 0.34, 20.71], [2.11, 2.37, 21.34], [-0.0, 2.35, 21.38], [2.11, 4.35, 22.04], [-0.0, 4.32, 22.06], [2.11, 6.39, 22.64], [-0.0, 6.37, 22.68], [2.11, 1.68, 23.41], [-0.0, 1.68, 23.41], [-0.0, 3.68, 24.12], [2.12, 3.69, 24.12], [-0.0, 5.74, 24.55], [2.12, 5.7, 24.59], [2.12, 9.04, 2.11], [0.0, 9.08, 2.15], [2.12, 7.03, 2.58], [0.0, 7.02, 2.58], [2.12, 11.7, 3.29], [0.0, 11.71, 3.3], [0.0, 9.7, 4.02], [2.12, 9.72, 4.06], [0.01, 7.64, 4.64], [2.12, 7.68, 4.66], [0.01, 12.36, 5.32], [2.12, 12.38, 5.36], [0.0, 10.35, 5.99], [2.12, 10.37, 6.02], [0.01, 8.35, 6.68], [2.12, 8.35, 6.69], [2.13, 13.02, 7.32], [0.01, 13.04, 7.35], [2.13, 11.01, 7.99], [0.01, 11.03, 8.03], [2.13, 9.02, 8.7], [0.01, 9.06, 8.71], [2.16, 6.99, 9.34], [0.02, 7.0, 9.33], [2.13, 11.7, 10.06], [-0.0, 11.69, 10.07], [0.01, 9.68, 10.76], [2.1, 9.74, 10.71], [-0.01, 7.63, 11.21], [2.13, 7.67, 11.28], [0.01, 12.43, 12.18], [2.14, 12.59, 12.33], [0.03, 10.4, 12.67], [2.11, 10.37, 12.7], [2.09, 7.06, 13.99], [0.01, 7.14, 14.02], [2.1, 9.27, 14.48], [-0.01, 9.16, 14.54], [2.11, 11.06, 15.46], [-0.01, 11.03, 15.51], [2.09, 13.06, 15.91], [-0.01, 13.08, 15.92], [2.1, 8.4, 16.63], [-0.01, 8.39, 16.63], [-0.01, 10.39, 17.37], [2.11, 10.38, 17.41], [-0.01, 12.44, 17.99], [2.11, 12.41, 18.0], [-0.01, 7.73, 18.67], [2.11, 7.7, 18.7], [-0.01, 9.73, 19.34], [2.11, 9.71, 19.38], [-0.0, 11.72, 20.03], [2.11, 11.73, 20.02], [2.11, 7.05, 20.67], [-0.0, 7.03, 20.71], [2.11, 9.06, 21.34], [-0.0, 9.04, 21.38], [2.11, 11.04, 22.04], [-0.0, 11.01, 22.06], [2.11, 13.08, 22.64], [-0.0, 13.06, 22.68], [2.11, 8.37, 23.41], [-0.0, 8.37, 23.41], [-0.0, 10.37, 24.12], [2.12, 10.39, 24.12], [-0.0, 12.43, 24.55], [2.12, 12.4, 24.59], [-1.31, 1.38, 12.32]]}, "run_times": ["search for forms and paths on the learned potential PET-MAD, 2 runs (129 to 153 atoms): 78 to 1,064 s each on 16 vCPUs (AMD EPYC).", "r²SCAN relaxations of forms, paths and saddles in the DFT code, 16 runs (129 to 153 atoms): 124 to 2,370 s each on 8 vCPUs (AMD EPYC, Intel Xeon).", "search for forms and paths on the learned potential PET-MAD, 11 runs (129 to 153 atoms): 2 to 846 s each on 8 vCPUs (AMD EPYC, Intel Xeon).", "r²SCAN single point, with a search for lower electronic states, in the DFT code, 10 runs (128 to 153 atoms): 316 to 1,811 s each on 16 vCPUs (AMD EPYC, AMD EPYC 9755, Intel Xeon, Intel Xeon 6975P-C).", "PBEsol stresses of the perfect crystal, for its lattice, in the DFT code (2 atoms): 5 s on 16 vCPUs (AMD EPYC).", "PBEsol single point, with a search for lower electronic states, in the DFT code, 6 runs (128 to 153 atoms): 151 to 820 s each on 16 vCPUs (AMD EPYC, Intel Xeon).", "RPBE stresses of the perfect crystal, for its lattice, in the DFT code (2 atoms): 5 s on 16 vCPUs (AMD EPYC).", "RPBE single point, with a search for lower electronic states, in the DFT code, 6 runs (128 to 153 atoms): 141 to 1,150 s each on 16 vCPUs (AMD EPYC, Intel Xeon).", "r²SCAN relaxations of forms, paths and saddles in the DFT code (129 atoms): 1,883 s on 32 vCPUs (Intel Xeon).", "r²SCAN single point, with a search for lower electronic states, in the DFT code, 3 runs (129 atoms): 26 to 35 s each on one H200.", "r²SCAN single point, with a search for lower electronic states, in the DFT code (129 atoms): 29 s on one H100.", "PBEsol single point, with a search for lower electronic states, in the DFT code (129 atoms): 19 s on one H100.", "RPBE single point, with a search for lower electronic states, in the DFT code (129 atoms): 19 s on one H100."]}